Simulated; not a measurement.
{"material": "amorphous Si₅₁Al₄₉ oxynitride with 21% N", "family": "silicate, aluminate and oxynitride glasses", "design": {"Al": 49, "Mg": 0, "Sr": 0, "La": 0, "Y": 0, "Sc": 0, "Ta": 0, "Ti": 0, "nitrogen": 21}, "nominal_atomic_percent": {"Si": 19.7, "Al": 18.93, "O": 48.48, "N": 12.89}, "method": "One small cell of this glass, which a learned potential quenched from the melt. r²SCAN in the DFT code relaxed the atoms without spin, in a cell whose volume the potential had set, and HSE06 was run on the result. A gap lies between a cell's highest filled and lowest empty levels at Γ, so tail and defect states count. The formation energy is from the elements' crystals and O₂ and N₂ molecules, with no correction. The quench is many orders of magnitude faster than any real melt's, and the glass has no hydrogen or pores, so a deposited film may be denser or lighter. This composition may crystallise, unmix or lose nitrogen when it is really melted.", "check_against_measurements": "None of these values has been checked against measurements.", "atoms_in_the_cell": {"Al": 14, "N": 10, "O": 38, "Si": 16}, "shows_crystalline_order": false, "formation_energy_ev_per_atom": -2.549, "r2scan_gap_ev": 3.956, "hse06_gap_ev": 4.9, "relaxation": {"converged": true, "steps": 5, "energy_change_ev": -0.083, "largest_force_left_ev_per_angstrom": 0.041}, "structure_from_the_learned_potential": {"cubic_cell_side_angstrom": 9.903, "positions_angstrom": {"Al": [[4.953, 8.58, 7.615], [5.769, 5.855, 2.296], [0.116, 4.551, 9.336], [5.596, 5.846, 7.469], [8.416, 7.874, 1.69], [3.058, 6.781, 2.809], [6.498, 2.996, 6.214], [3.112, 3.667, 9.427], [4.19, 4.922, 4.962], [2.652, 9.228, 9.312], [8.873, 6.367, 6.91], [8.972, 1.224, 5.285], [0.583, 9.055, 6.547], [3.636, 9.832, 2.821]], "N": [[5.392, 1.351, 2.477], [2.463, 7.406, 9.623], [0.691, 0.254, 4.713], [6.499, 4.102, 2.418], [3.562, 9.721, 7.848], [7.648, 0.137, 4.589], [7.457, 2.167, 7.589], [4.637, 6.406, 3.815], [9.343, 8.099, 3.367], [4.971, 9.216, 4.065]], "O": [[8.444, 2.173, 2.04], [9.655, 0.895, 6.931], [5.096, 1.887, 7.138], [1.509, 7.615, 5.949], [2.317, 8.516, 2.879], [5.04, 7.359, 6.307], [2.673, 1.278, 3.284], [0.978, 2.982, 4.595], [9.094, 4.447, 3.202], [2.78, 2.391, 8.314], [5.039, 7.24, 8.79], [0.011, 5.364, 5.587], [4.047, 2.825, 0.747], [3.643, 0.086, 0.896], [8.441, 2.999, 5.305], [4.174, 5.046, 8.77], [9.266, 1.284, 9.562], [1.736, 4.564, 0.025], [9.731, 7.474, 0.607], [1.784, 6.026, 3.703], [4.165, 3.71, 3.725], [2.83, 1.597, 5.853], [5.491, 4.506, 6.172], [6.413, 9.495, 7.638], [7.932, 9.538, 1.282], [7.327, 5.905, 7.427], [5.855, 1.174, 9.658], [6.052, 2.186, 4.612], [9.784, 3.409, 8.039], [4.15, 6.229, 1.35], [6.99, 7.382, 4.622], [2.782, 5.26, 5.927], [8.94, 8.063, 6.156], [0.474, 0.293, 1.895], [7.001, 6.906, 1.801], [8.715, 4.395, 0.596], [0.128, 6.195, 8.298], [0.874, 8.85, 8.384]], "Si": [[4.732, 1.396, 0.871], [9.076, 1.978, 8.096], [8.245, 8.406, 4.625], [6.129, 0.577, 3.935], [3.839, 6.442, 9.625], [6.27, 1.113, 8.099], [8.965, 0.848, 1.203], [1.845, 1.578, 4.598], [5.382, 7.661, 4.687], [5.46, 2.975, 3.158], [0.728, 9.197, 3.198], [1.604, 6.151, 5.313], [3.492, 1.41, 7.293], [0.79, 7.407, 9.255], [9.593, 3.976, 4.641], [8.169, 3.816, 1.982]]}}, "structure_relaxed_by_dft": {"cubic_cell_side_angstrom": 9.903, "positions_angstrom": {"Al": [[4.961, 8.561, 7.602], [5.781, 5.856, 2.307], [0.113, 4.545, 9.353], [5.622, 5.848, 7.45], [8.401, 7.871, 1.679], [3.053, 6.79, 2.795], [6.498, 2.986, 6.213], [3.096, 3.648, 9.458], [4.18, 4.911, 4.956], [2.668, 9.233, 9.293], [8.893, 6.373, 6.906], [8.968, 1.227, 5.304], [0.609, 9.06, 6.544], [3.642, 9.868, 2.828]], "N": [[5.397, 1.349, 2.475], [2.477, 7.413, 9.609], [0.704, 0.243, 4.727], [6.488, 4.104, 2.414], [3.565, 9.701, 7.815], [7.662, 0.137, 4.59], [7.45, 2.172, 7.604], [4.634, 6.408, 3.815], [9.335, 8.102, 3.356], [4.979, 9.226, 4.065]], "O": [[8.434, 2.179, 2.039], [9.664, 0.905, 6.949], [5.091, 1.883, 7.122], [1.522, 7.609, 5.952], [2.329, 8.538, 2.88], [5.042, 7.338, 6.295], [2.676, 1.309, 3.293], [0.947, 2.972, 4.585], [9.071, 4.459, 3.209], [2.777, 2.333, 8.378], [5.065, 7.213, 8.779], [0.022, 5.367, 5.579], [4.074, 2.835, 0.768], [3.642, 0.102, 0.898], [8.433, 3.003, 5.312], [4.161, 5.027, 8.797], [9.24, 1.286, 9.578], [1.724, 4.546, 0.053], [9.749, 7.488, 0.613], [1.779, 6.038, 3.682], [4.15, 3.698, 3.724], [2.82, 1.641, 5.867], [5.482, 4.5, 6.17], [6.41, 9.489, 7.59], [7.91, 9.539, 1.311], [7.354, 5.877, 7.403], [5.842, 1.149, 9.63], [6.049, 2.18, 4.599], [9.803, 3.398, 8.061], [4.145, 6.237, 1.351], [6.992, 7.398, 4.615], [2.773, 5.251, 5.922], [8.944, 8.076, 6.16], [0.453, 0.306, 1.918], [6.995, 6.897, 1.769], [8.703, 4.406, 0.596], [0.129, 6.204, 8.309], [0.891, 8.859, 8.391]], "Si": [[4.751, 1.399, 0.866], [9.069, 1.982, 8.117], [8.259, 8.403, 4.625], [6.153, 0.578, 3.925], [3.847, 6.435, 9.622], [6.264, 1.1, 8.076], [8.941, 0.848, 1.219], [1.84, 1.591, 4.604], [5.383, 7.664, 4.682], [5.45, 2.977, 3.147], [0.72, 9.196, 3.198], [1.604, 6.155, 5.286], [3.493, 1.407, 7.306], [0.795, 7.417, 9.254], [9.576, 3.977, 4.638], [8.16, 3.814, 1.978]]}}, "run_times": ["a learned potential's quench at 7 K/ps in LAMMPS, 4 melts to a run, 4 runs (399 to 401 atoms): 5,234 to 6,358 s each on 4 vCPUs (AMD EPYC).", "a learned potential's quench of 6 small cells in LAMMPS (80 atoms): 335 s on 4 vCPUs (AMD EPYC).", "r²SCAN relaxation, 6 runs (78 to 83 atoms): 9 to 57 s each on 16 vCPUs (AMD EPYC, Intel Xeon).", "r²SCAN single point, 6 runs (78 to 83 atoms): 4 to 16 s each on 16 vCPUs (AMD EPYC, Intel Xeon).", "HSE06 single point, 6 runs (78 to 83 atoms): 12 to 31 s each on 16 vCPUs (AMD EPYC, Intel Xeon)."]}